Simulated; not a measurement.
{"series": "Reactions of Al(C2H5)3 in the gas: exchange at Al–C2H5", "what_changes": "the other molecule", "about": "These values are gathered from the members' own records, and the series may have further members that aren't given here. A pair of members is compared in the methods that have both. The methods disagree on it if two put it in opposite orders, each by more than any stated margin, and it's otherwise too close to tell if one is within that margin. Signs are counted likewise. A percentage is null where the mean size is within the margin. Agreement between methods doesn't show that they're right.", "quantities": [{"quantity": "the reaction's enthalpy at 298 K, in kJ/mol", "methods_and_checks": ["Single points in def2-TZVPD in PySCF, on ωB97X-D3(BJ) structures (or in a few cases ωB97X-V's) that the learned potential OrbMol-v2 proposed, with harmonic thermal terms. Each is one reaction of free molecules in the gas, which was listed by rule, and the pair may react faster in another way. Against measurements on small molecules, ωB97M-V missed three of our five marks. Its reaction enthalpies are off by 7 kJ/mol on average (8%) in 27 cases with no transition metal, which passed, and by 20 (24%) in 14 with one, which missed. Its 16 rates of abstraction are off threefold on average, which passed. Its 12 other rates are off twentyfold, and their changes between like cases by 106%, which missed. The worst are its only two of transition metals: Ti(NMe2)4 with NH3 is ten million times too slow, for no known reason, and Fe(CO)4 with H2, which changes spin, 20,000 times too fast. Its 20 activation energies are off by 7 kJ/mol (42%), which missed. In that order CCSD(T), which lacks that Ti case, is off by 6%, 16%, elevenfold, eightfold and 21%. Four more cases have no calculated rate. Nearly all the rates are of silanes and germanes, and none is of Mo, W, Ru, Rh or Ir, nor of an exchange between centres, a silylation, an addition to an oxo or a transfer of O."], "members": [{"member": "Al(C2H5)3 + Al(CH3)3 → Al(C2H5)2(CH3) + Al(C2H5)(CH3)2", "ωB97M-V": -0.4, "PW6B95-D3(BJ)": -0.3, "PBE0-D3(BJ)": -0.3, "r²SCAN-D4": -0.4}, {"member": "Al(C2H5)3 + AlH3 → AlH(C2H5)2 + AlH2(C2H5)", "note": "Its own record has doubts.", "ωB97M-V": 0.2, "PW6B95-D3(BJ)": -0.6, "PBE0-D3(BJ)": -0.4, "r²SCAN-D4": -0.5}, {"member": "Al(C2H5)3 + BH3 → AlH(C2H5)2 + BH2CH2CH3", "note": "Its own record has doubts.", "ωB97M-V": -21.4, "PW6B95-D3(BJ)": -22.5, "PBE0-D3(BJ)": -23.8, "r²SCAN-D4": -23.0}, {"member": "Al(C2H5)3 + CH3C(O)OH → Al(CH3C(O)O)(C2H5)2 + C2H6", "note": "Its own record has doubts.", "ωB97M-V": -232.5, "PW6B95-D3(BJ)": -236.0, "PBE0-D3(BJ)": -225.7, "r²SCAN-D4": -238.0}, {"member": "Al(C2H5)3 + CH3CH2OH → Al(CH3CH2O)(C2H5)2 + C2H6", "note": "Its own record has doubts.", "ωB97M-V": -153.5, "PW6B95-D3(BJ)": -155.9, "PBE0-D3(BJ)": -148.0, "r²SCAN-D4": -158.2}, {"member": "Al(C2H5)3 + CH3OH → Al(C2H5)2(CH3O) + C2H6", "note": "Its own record has doubts.", "ωB97M-V": -152.7, "PW6B95-D3(BJ)": -155.3, "PBE0-D3(BJ)": -147.0, "r²SCAN-D4": -157.4}, {"member": "Al(C2H5)3 + CH3SH → Al(C2H5)2(CH3S) + C2H6", "ωB97M-V": -120.5, "PW6B95-D3(BJ)": -126.6, "PBE0-D3(BJ)": -124.7, "r²SCAN-D4": -127.2}, {"member": "Al(C2H5)3 + HBr → Al(C2H5)2Br + C2H6", "note": "Its own record has doubts.", "ωB97M-V": -183.1, "PW6B95-D3(BJ)": -188.4, "PBE0-D3(BJ)": -184.6, "r²SCAN-D4": -187.2}, {"member": "Al(C2H5)3 + HCOOH → Al(C2H5)2(HCOO) + C2H6", "ωB97M-V": -223.8, "PW6B95-D3(BJ)": -227.4, "PBE0-D3(BJ)": -217.0, "r²SCAN-D4": -229.4}, {"member": "Al(C2H5)3 + HCl → Al(C2H5)2Cl + C2H6", "note": "Its own record has doubts.", "ωB97M-V": -183.4, "PW6B95-D3(BJ)": -188.1, "PBE0-D3(BJ)": -183.0, "r²SCAN-D4": -188.3}, {"member": "Al(C2H5)3 + HI → Al(C2H5)2I + C2H6", "note": "Its own record has doubts.", "ωB97M-V": -171.4, "PW6B95-D3(BJ)": -178.6, "PBE0-D3(BJ)": -176.4, "r²SCAN-D4": -175.8}, {"member": "Al(C2H5)3 + N2H4 → Al(NH2NH)(C2H5)2 + C2H6", "ωB97M-V": -113.0, "PW6B95-D3(BJ)": -117.4, "PBE0-D3(BJ)": -108.8, "r²SCAN-D4": -120.1}, {"member": "Al(C2H5)3 + PH3 → Al(C2H5)2(PH2) + C2H6", "ωB97M-V": -57.4, "PW6B95-D3(BJ)": -65.7, "PBE0-D3(BJ)": -67.7, "r²SCAN-D4": -65.8}, {"member": "Al(C2H5)3 + Si2H6 → Al(C2H5)2(SiH3) + SiH3CH2CH3", "ωB97M-V": -6.7, "PW6B95-D3(BJ)": -8.4, "PBE0-D3(BJ)": -9.5, "r²SCAN-D4": -6.8}, {"member": "Al(C2H5)3 + Si2H6 → AlH(C2H5)2 + CH3CH2SiH2SiH3", "ωB97M-V": -2.8, "PW6B95-D3(BJ)": -2.4, "PBE0-D3(BJ)": -3.5, "r²SCAN-D4": -1.3}, {"member": "Al(C2H5)3 + SiCl(CH3)3 → Al(C2H5)2Cl + Si(CH2CH3)(CH3)3", "ωB97M-V": -67.2, "PW6B95-D3(BJ)": -67.4, "PBE0-D3(BJ)": -67.1, "r²SCAN-D4": -68.0}, {"member": "Al(C2H5)3 + SiH2Cl2 → Al(C2H5)2Cl + SiH2ClCH2CH3", "ωB97M-V": -95.7, "PW6B95-D3(BJ)": -95.9, "PBE0-D3(BJ)": -96.1, "r²SCAN-D4": -96.7}, {"member": "Al(C2H5)3 + SiH4 → Al(C2H5)2(SiH3) + C2H6", "ωB97M-V": -6.9, "PW6B95-D3(BJ)": -18.5, "PBE0-D3(BJ)": -23.5, "r²SCAN-D4": -17.0}], "agreement": {"margin": 4.0, "all methods": {"on_each_member's_sign": {"agree": 15, "disagree": 0, "too_close_to_tell": 3}, "on_each_pair's_order": {"agree": 144, "disagree": 0, "too_close_to_tell": 9}}, "PW6B95-D3(BJ) against ωB97M-V": {"on_each_member's_sign": {"agree": 15, "disagree": 0, "too_close_to_tell": 3}, "on_each_pair's_order": {"agree": 144, "disagree": 0, "too_close_to_tell": 9}, "mean_difference": -3.51, "mean_absolute_difference_as_percent_of_the_mean_size": 3.6, "mean_absolute_difference_in_changes_between_members_as_percent_of_their_mean_size": 3.9}, "PBE0-D3(BJ) against ωB97M-V": {"on_each_member's_sign": {"agree": 15, "disagree": 0, "too_close_to_tell": 3}, "on_each_pair's_order": {"agree": 144, "disagree": 0, "too_close_to_tell": 9}, "mean_difference": -0.828, "mean_absolute_difference_as_percent_of_the_mean_size": 4.1, "mean_absolute_difference_in_changes_between_members_as_percent_of_their_mean_size": 6.8}, "r²SCAN-D4 against ωB97M-V": {"on_each_member's_sign": {"agree": 15, "disagree": 0, "too_close_to_tell": 3}, "on_each_pair's_order": {"agree": 145, "disagree": 0, "too_close_to_tell": 8}, "mean_difference": -3.83, "mean_absolute_difference_as_percent_of_the_mean_size": 4.0, "mean_absolute_difference_in_changes_between_members_as_percent_of_their_mean_size": 3.9}}}, {"quantity": "the enthalpy of the fastest path's highest saddle over the free reactants at 298 K, in kJ/mol", "methods_and_checks": ["Single points in def2-TZVPD in PySCF, on ωB97X-D3(BJ) structures (or in a few cases ωB97X-V's) that the learned potential OrbMol-v2 proposed, with harmonic thermal terms. Each is one reaction of free molecules in the gas, which was listed by rule, and the pair may react faster in another way. Against measurements on small molecules, ωB97M-V missed three of our five marks. Its reaction enthalpies are off by 7 kJ/mol on average (8%) in 27 cases with no transition metal, which passed, and by 20 (24%) in 14 with one, which missed. Its 16 rates of abstraction are off threefold on average, which passed. Its 12 other rates are off twentyfold, and their changes between like cases by 106%, which missed. The worst are its only two of transition metals: Ti(NMe2)4 with NH3 is ten million times too slow, for no known reason, and Fe(CO)4 with H2, which changes spin, 20,000 times too fast. Its 20 activation energies are off by 7 kJ/mol (42%), which missed. In that order CCSD(T), which lacks that Ti case, is off by 6%, 16%, elevenfold, eightfold and 21%. Four more cases have no calculated rate. Nearly all the rates are of silanes and germanes, and none is of Mo, W, Ru, Rh or Ir, nor of an exchange between centres, a silylation, an addition to an oxo or a transfer of O."], "members": [{"member": "Al(C2H5)3 + AlH3 → AlH(C2H5)2 + AlH2(C2H5)", "note": "Its own record has doubts.", "ωB97M-V": -62.1, "PW6B95-D3(BJ)": -73.5, "PBE0-D3(BJ)": -73.7, "r²SCAN-D4": -74.0}, {"member": "Al(C2H5)3 + CH3C(O)OH → Al(CH3C(O)O)(C2H5)2 + C2H6", "note": "Its own record has doubts.", "ωB97M-V": -90.6, "PW6B95-D3(BJ)": -89.6, "PBE0-D3(BJ)": -98.1, "r²SCAN-D4": -108.8}, {"member": "Al(C2H5)3 + CH3CH2OH → Al(CH3CH2O)(C2H5)2 + C2H6", "note": "Its own record has doubts.", "ωB97M-V": -27.4, "PW6B95-D3(BJ)": -27.0, "PBE0-D3(BJ)": -34.6, "r²SCAN-D4": -44.4}, {"member": "Al(C2H5)3 + CH3OH → Al(C2H5)2(CH3O) + C2H6", "note": "Its own record has doubts.", "ωB97M-V": -24.0, "PW6B95-D3(BJ)": -23.5, "PBE0-D3(BJ)": -31.4, "r²SCAN-D4": -41.1}, {"member": "Al(C2H5)3 + CH3SH → Al(C2H5)2(CH3S) + C2H6", "ωB97M-V": 9.2, "PW6B95-D3(BJ)": -0.4, "PBE0-D3(BJ)": -13.4, "r²SCAN-D4": -18.7}, {"member": "Al(C2H5)3 + HBr → Al(C2H5)2Br + C2H6", "note": "Its own record has doubts.", "ωB97M-V": -9.6, "PW6B95-D3(BJ)": -14.4, "PBE0-D3(BJ)": -23.4, "r²SCAN-D4": -26.4}, {"member": "Al(C2H5)3 + HCl → Al(C2H5)2Cl + C2H6", "note": "Its own record has doubts.", "ωB97M-V": -9.1, "PW6B95-D3(BJ)": -12.4, "PBE0-D3(BJ)": -21.9, "r²SCAN-D4": -26.8}, {"member": "Al(C2H5)3 + HI → Al(C2H5)2I + C2H6", "note": "Its own record has doubts.", "ωB97M-V": -3.9, "PW6B95-D3(BJ)": -12.7, "PBE0-D3(BJ)": -21.5, "r²SCAN-D4": -23.0}, {"member": "Al(C2H5)3 + N2H4 → Al(NH2NH)(C2H5)2 + C2H6", "ωB97M-V": 11.0, "PW6B95-D3(BJ)": 10.2, "PBE0-D3(BJ)": -1.5, "r²SCAN-D4": -9.6}, {"member": "Al(C2H5)3 + PH3 → Al(C2H5)2(PH2) + C2H6", "ωB97M-V": 79.5, "PW6B95-D3(BJ)": 64.9, "PBE0-D3(BJ)": 49.7, "r²SCAN-D4": 44.7}, {"member": "Al(C2H5)3 + Si2H6 → Al(C2H5)2(SiH3) + SiH3CH2CH3", "ωB97M-V": 117.5, "PW6B95-D3(BJ)": 98.6, "PBE0-D3(BJ)": 95.5, "r²SCAN-D4": 99.2}, {"member": "Al(C2H5)3 + Si2H6 → AlH(C2H5)2 + CH3CH2SiH2SiH3", "ωB97M-V": 79.2, "PW6B95-D3(BJ)": 65.7, "PBE0-D3(BJ)": 63.4, "r²SCAN-D4": 67.4}, {"member": "Al(C2H5)3 + SiCl(CH3)3 → Al(C2H5)2Cl + Si(CH2CH3)(CH3)3", "ωB97M-V": 77.8, "PW6B95-D3(BJ)": 68.9, "PBE0-D3(BJ)": 74.3, "r²SCAN-D4": 74.9}, {"member": "Al(C2H5)3 + SiH2Cl2 → Al(C2H5)2Cl + SiH2ClCH2CH3", "ωB97M-V": 42.0, "PW6B95-D3(BJ)": 30.4, "PBE0-D3(BJ)": 32.3, "r²SCAN-D4": 37.1}, {"member": "Al(C2H5)3 + SiH4 → Al(C2H5)2(SiH3) + C2H6", "ωB97M-V": 122.1, "PW6B95-D3(BJ)": 106.5, "PBE0-D3(BJ)": 90.2, "r²SCAN-D4": 88.8}], "agreement": {"margin": 4.0, "all methods": {"on_each_member's_sign": {"agree": 12, "disagree": 2, "too_close_to_tell": 1}, "on_each_pair's_order": {"agree": 96, "disagree": 1, "too_close_to_tell": 8}}, "PW6B95-D3(BJ) against ωB97M-V": {"on_each_member's_sign": {"agree": 13, "disagree": 0, "too_close_to_tell": 2}, "on_each_pair's_order": {"agree": 97, "disagree": 0, "too_close_to_tell": 8}, "mean_difference": -7.99, "mean_absolute_difference_as_percent_of_the_mean_size": 16.2, "mean_absolute_difference_in_changes_between_members_as_percent_of_their_mean_size": 10.3}, "PBE0-D3(BJ) against ωB97M-V": {"on_each_member's_sign": {"agree": 12, "disagree": 1, "too_close_to_tell": 2}, "on_each_pair's_order": {"agree": 96, "disagree": 1, "too_close_to_tell": 8}, "mean_difference": -15.0, "mean_absolute_difference_as_percent_of_the_mean_size": 29.5, "mean_absolute_difference_in_changes_between_members_as_percent_of_their_mean_size": 12.9}, "r²SCAN-D4 against ωB97M-V": {"on_each_member's_sign": {"agree": 12, "disagree": 2, "too_close_to_tell": 1}, "on_each_pair's_order": {"agree": 96, "disagree": 1, "too_close_to_tell": 8}, "mean_difference": -18.2, "mean_absolute_difference_as_percent_of_the_mean_size": 35.6, "mean_absolute_difference_in_changes_between_members_as_percent_of_their_mean_size": 13.3}}}]}